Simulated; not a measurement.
{"reaction": "HfCl4 + SiH2Cl2 → HfHCl3 + SiHCl3", "what": "Exchange of ligands in the gas: Cl on Hf changes places with H on the Si of SiH2Cl2.", "about": "One reaction of two uncharged molecules in the gas. The first is a precursor for atomic layer or chemical vapour deposition, a fragment of one or the product of its earlier exchanges, and the other a co-reactant, etchant, by-product or radical that it may meet. Such reactions run where doses overlap, and are only analogues of those on a surface. The reaction was listed by rule, so the same pair may react faster in another way, and its molecules may never have been made. Each is taken as a monomer, though some, such as BH3 and many of Al's, dimerise. Formulas show which atoms are joined, and no multiple bonds.", "method": {"program": "PySCF 2.15.1, in Gaussian basis sets with density fitting. Elements beyond Kr have scalar-relativistic core potentials, and lighter ones no relativity.", "search": "The learned potential OrbMol-v2 searched each molecule's shapes, conformers and spins. It sought the path from random guesses with the bonds half made, and by drawing the free molecules together, and followed each saddle down on both sides. Isomers of one complex are taken to interconvert freely.", "structures": "The lowest few forms of each molecule and the lowest path's saddles were relaxed in ωB97X-D3(BJ), in def2-TZVP with def2-SVP on C and H. So were that path's intermediates, and the reactants' complex and the deepest one where the potential binds them by over 34 kJ/mol, in one whole spin. That functional also gave the harmonic vibrations (by finite differences), the dipoles, the Mayer bond orders and the Hirshfeld charges, whose free atoms are spherical, spin-restricted Hartree–Fock ones.", "energies": "Single points on those structures in def2-TZVPD, with no counterpoise correction. ωB97M-V is the main method, and each molecule has the spin that is lowest in it. Open shells are unrestricted, and so is a singlet saddle, pair's complex or molecule with a partly filled d shell, where ωB97X-D3(BJ) finds that lower. Those states were tested for stability only in that functional, from which the others start. The d⁰ molecules of Cr, Ru and Os were tested too, unless a doubt says otherwise, but are taken as open shells only where all four functionals prefer that by 8 kJ/mol or more, since exact exchange favours it. Other singlet molecules are restricted and untested. r²SCAN has no exact exchange, and usually puts barriers too low. Spin–orbit coupling is left out, but for the levels of free O, OH and halogen atoms, which are from separate first-order PBE0 runs in our DFT code.", "CCSD(T)": "On restricted Hartree–Fock orbitals with a frozen core, in def2-TZVPP, plus MP2's change on going to def2-QZVPP. It isn't extrapolated to a complete basis. Transition metals' outer s and p shells, and the d shells of Ga to Br and In to I, are correlated in these valence bases with no counterpoise correction, which overbinds their saddles and complexes (by up to 26 kJ/mol, or 39%, in a few tests in MP2).", "thermal_terms": "Ideal gases at 1 bar, of rigid rotors with unscaled harmonic vibrations, each in one conformer. The entropy of modes under about 100 cm⁻¹ is damped by Grimme's formula. All the methods share these terms.", "rates": "Transition-state theory from the free reactants over each saddle, with Eckart's tunnelling. That is in series with their meeting, as hard spheres 5 Å across, and with the products' parting, by detailed balance with such a meeting (or for a single product, with its falling apart at kT/h). They're forward rates, in the limit of high pressure, with any complex in a steady state. An error of 10 kJ/mol changes one eightfold at 300 °C. The shared entropies' error can be tenfold too, and isn't in the spread."}, "known_errors": ["Against measurements on small molecules, ωB97M-V missed three of our five marks. Its reaction enthalpies are off by 7 kJ/mol on average (8%) in 27 cases with no transition metal, which passed, and by 20 (24%) in 14 with one, which missed. Its 16 rates of abstraction are off threefold on average, which passed. Its 12 other rates are off twentyfold, and their changes between like cases by 106%, which missed. The worst are its only two of transition metals: Ti(NMe2)4 with NH3 is ten million times too slow, for no known reason, and Fe(CO)4 with H2, which changes spin, 20,000 times too fast. Its 20 activation energies are off by 7 kJ/mol (42%), which missed. In that order CCSD(T), which lacks that Ti case, is off by 6%, 16%, elevenfold, eightfold and 21%. Four more cases have no calculated rate. Nearly all the rates are of silanes and germanes, and none is of Mo, W, Ru, Rh or Ir, nor of an exchange between centres, a silylation, an addition to an oxo or a transfer of O.", "In 47 random cases with a rate, most of them small, a separate search from other random starts gave one over ten times higher in 1 (2%), by 300,000 times, and over ten times lower in 2.", "DFT refines only the potential's lowest saddle for a stage, unless that fails. "], "molecules": {"HfCl4": {"spin": "singlet", "reacting_bonds": ["Hf–Cl 2.31 Å, order 1.17"], "charges_e": ["Hf +0.66"], "dipole_D": 0.0, "symmetry_number": 12}, "SiH2Cl2": {"spin": "singlet", "reacting_bonds": ["Si–H 1.47 Å, order 0.94"], "charges_e": ["Si +0.35"], "dipole_D": 1.23, "symmetry_number": 2}, "HfHCl3": {"spin": "singlet", "reacting_bonds": ["Hf–H 1.83 Å, order 0.98"], "charges_e": ["Hf +0.66"], "dipole_D": 0.1, "symmetry_number": 3}, "SiHCl3": {"spin": "singlet", "reacting_bonds": ["Si–Cl 2.03 Å, order 1.22"], "charges_e": ["Si +0.35"], "dipole_D": 0.83, "symmetry_number": 3}}, "reaction_enthalpy_at_298_K_kJ_mol": {"ωB97M-V": 100.1, "PW6B95-D3(BJ)": 106.2, "PBE0-D3(BJ)": 105.1, "r²SCAN-D4": 108.5, "CCSD(T)": 108.1, "range": "8.4 kJ/mol, 8% of their mean size", "signs": "agree"}, "of_which_zero_point_kJ_mol": -3.5, "reaction_entropy_at_298_K_J_mol_K": 8.8, "ωB97M-V_reaction_free_energy_at_1_bar_kJ_mol": {"100 °C": 96.6, "200 °C": 95.4, "300 °C": 94.0, "400 °C": 92.6}, "paths": [{"whole_spin": "singlet", "tries": 192, "path": "The lowest found. A lower one may exist.", "stages": [{"saddle_between": "the reactants' complex and an intermediate with both the old and the new bonds, by descents in DFT", "imaginary_mode_cm-1": "122i", "enthalpy_over_the_free_reactants_at_298_K_kJ_mol": {"ωB97M-V": 96.4, "PW6B95-D3(BJ)": 86.3, "PBE0-D3(BJ)": 89.6, "r²SCAN-D4": 96.0, "CCSD(T)": 100.3, "range": "14.0 kJ/mol, 15% of their mean size", "signs": "agree"}, "of_which_zero_point_kJ_mol": 4.2, "entropy_at_298_K_J_mol_K": -172.5, "parting": ["Hf–Cl 2.57 Å, order 0.53", "Si–H 1.59 Å, order 0.61"], "forming": ["Hf–H 2.03 Å, order 0.30", "Si–Cl 2.30 Å, order 0.74"], "other_bonds_between_the_two": ["Hf–Si 2.96 Å, order 0.18", "Hf–Cl 2.75 Å, order 0.32"], "charge_on_the_first_reactants_atoms_e": -0.08, "structure_Å": "Hf 0.00 0.00 0.00; Cl 1.14 1.92 -1.27; Cl 2.02 -1.10 0.28; Cl -0.42 1.18 1.96; Cl -1.48 -1.80 0.00; Cl -0.44 2.99 -3.67; Si -0.54 1.19 -2.66; H -0.04 -0.17 -2.02; H -1.02 0.39 -3.80; Cl -2.04 1.40 -1.21"}, {"saddle_between": "an intermediate with both the old and the new bonds and the products' complex, by descents in DFT", "imaginary_mode_cm-1": "27i", "enthalpy_over_the_free_reactants_at_298_K_kJ_mol": {"ωB97M-V": 103.1, "PW6B95-D3(BJ)": 105.3, "PBE0-D3(BJ)": 110.0, "r²SCAN-D4": 116.1, "CCSD(T)": 111.9, "range": "13.0 kJ/mol, 12% of their mean size", "signs": "agree"}, "of_which_zero_point_kJ_mol": 0.3, "entropy_at_298_K_J_mol_K": -174.2, "parting": ["Hf–Cl 2.92 Å, order 0.19", "Si–H 3.24 Å, order 0.00"], "forming": ["Hf–H 1.84 Å, order 0.97", "Si–Cl 2.05 Å, order 1.11"], "other_bonds_between_the_two": ["Hf–Cl 2.92 Å, order 0.19"], "charge_on_the_first_reactants_atoms_e": -0.12, "structure_Å": "Hf 0.00 0.00 0.00; Cl -2.55 -1.40 0.24; Cl 0.97 -1.47 1.50; Cl -1.31 1.50 1.31; Cl 1.68 1.29 -0.94; Cl -1.93 1.06 -1.92; Si -3.37 -0.22 -1.23; H -0.28 -1.17 -1.40; H -3.81 -1.08 -2.33; Cl -4.88 0.84 -0.46"}], "lowest_complexes_found": [{"what": "an intermediate with both the old and the new bonds", "enthalpy_over_the_free_reactants_at_298_K_kJ_mol": {"ωB97M-V": 88.8, "PW6B95-D3(BJ)": 79.8, "PBE0-D3(BJ)": 82.2, "r²SCAN-D4": 89.7, "range": "9.9 kJ/mol, 12% of their mean size", "signs": "agree"}, "entropy_at_298_K_J_mol_K": -167.1, "parting": ["Hf–Cl 2.71 Å, order 0.35", "Si–H 1.68 Å, order 0.50"], "forming": ["Hf–H 1.95 Å, order 0.42", "Si–Cl 2.12 Å, order 0.97"], "other_bonds_between_the_two": ["Hf–Cl 2.71 Å, order 0.35", "Hf–Si 2.97 Å, order 0.20"], "charge_on_the_first_reactants_atoms_e": -0.03}]}], "rates": {"°C": [100, 200, 300, 400], "log10_rate_constant_cm3_per_molecule_and_s": {"ωB97M-V": [-30.1, -26.9, -24.8, -23.4], "PW6B95-D3(BJ)": [-30.3, -27.1, -25.0, -23.5], "PBE0-D3(BJ)": [-31.0, -27.6, -25.4, -23.8], "r²SCAN-D4": [-31.9, -28.3, -26.0, -24.3], "CCSD(T)": [-31.3, -27.9, -25.6, -24.0], "range": [1.8, 1.4, 1.2, 0.9]}, "ωB97M-V_log10_chance_per_collision": [-20.5, -17.4, -15.3, -13.9], "ωB97M-V_limited_at_300_°C_by": "a saddle", "ωB97M-V_tunnelling_factor_at_the_highest_saddle": [1.0, 1.0, 1.0, 1.0]}, "doubts": ["Some of these results are doubtful; see the notes after them."], "notes_on_the_results": {"doubts": ["DFT didn't confirm the potential's lowest saddle for a stage of the singlet path, so the one given is from its next, which was up to 39 kJ/mol higher."]}, "run_times": ["search over shapes, conformers and spins, with the learned potential OrbMol-v2, 4 runs (5 atoms): 13 to 17 s each on 4 vCPUs (AMD EPYC, Intel Xeon).", "ωB97X-D3(BJ) relaxations and vibrations, and single points in four functionals, in PySCF, 3 runs (5 atoms): 83 to 181 s each on 8 vCPUs (AMD EPYC, Intel Xeon).", "ωB97X-D3(BJ) relaxations and vibrations, and single points in four functionals, in PySCF (5 atoms): 66 s on 4 vCPUs (AMD EPYC).", "search for a reaction's path, with the learned potential OrbMol-v2, 2 runs (10 atoms): 209 to 351 s each on 16 vCPUs (AMD EPYC).", "ωB97X-D3(BJ) saddle search and vibrations, and single points in four functionals, in PySCF, 2 runs (10 atoms): 2,107 to 3,126 s each on 16 vCPUs (AMD EPYC).", "ωB97X-D3(BJ) relaxation of a complex, its vibrations, and single points in four functionals, in PySCF (10 atoms): 1,077 s on 16 vCPUs (AMD EPYC).", "CCSD(T) in a triple-zeta basis, and MP2 in that and a quadruple-zeta one, in PySCF, 2 runs (10 atoms): 2,967 to 4,284 s each on 16 vCPUs (AMD EPYC, Intel Xeon).", "CCSD(T) in a triple-zeta basis, and MP2 in that and a quadruple-zeta one, in PySCF, 2 runs (5 atoms): 132 to 256 s each on 8 vCPUs (AMD EPYC).", "CCSD(T) in a triple-zeta basis, and MP2 in that and a quadruple-zeta one, in PySCF, 2 runs (5 atoms): 63 to 143 s each on 4 vCPUs (AMD EPYC)."]}